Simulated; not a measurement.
{"formula": "YNi4", "space_group": "C2/m", "property": "plasma frequency and Fermi velocity", "method": {"name": "r²SCAN", "program": "The DFT code and BoltzTraP2 26.3.1", "known_error": "In our tests on 28 metals, its plasma frequencies missed the measured ones by 13% in the median and were mostly too high, most of all in the magnets Fe and FeSn, at 1.7 and 2.6 times the measured."}, "notes": ["BoltzTraP2 interpolated the bands from 2282 irreducible k-points. The sums over the Fermi surface are at 300 K, without spin–orbit coupling. The plasma frequency is Drude's, unscreened. All electrons are taken to have one mean free path λ, which isn't calculated. Correlations that make electrons heavier are left out.", "These are the figures of the magnetic order that is given, and can change much with that order."], "caution": "The crystal's structure or ground state is in some doubt; see the notes after the results.", "structure": {"cell": {"a": 4.813, "b": 8.447, "c": 10.114, "beta": 99.44}, "sites": [["Y", "2a", 0, 0, 0], ["Y", "4i", 0.13, 0, 0.3567], ["Ni", "4g", 0, 0.3347, 0], ["Ni", "4i", 0.4301, 0, 0.8002], ["Ni", "8j", 0.1321, 0.3206, 0.4027], ["Ni", "8j", 0.1847, 0.2502, 0.8041]], "relaxed_in": "r²SCAN", "starting_structure": "a guess, made by putting other elements into another crystal's structure, and relaxing or resizing it with learned potentials"}, "values": {"plasma_frequency_eV": 3.2, "rms_fermi_velocity_1e5_m_per_s": 2.62, "resistivity_times_mean_free_path_1e-16_ohm_m2": 14.5, "lowest_plasma_frequency_eV": 2.82, "highest_plasma_frequency_eV": 3.43, "resistivity_times_mean_free_path_along_best_axis_1e-16_ohm_m2": 12.6, "resistivity_times_mean_free_path_along_worst_axis_1e-16_ohm_m2": 18.0, "spin_polarisation_of_current_percent": 17}, "ground_state": {"method": "r²SCAN", "program": "dft", "energy_above_hull_meV_per_atom": 19, "magnetic_order": "ferromagnetic", "kind_of_order_is_decided_in_this_method": false}, "notes_on_the_results": {"notes": ["The plasma frequency is 3.43 eV at 10° from [10−1], 3.30 at 30° from [101] and 2.82 along b, with a root mean square of 3.20.", "The resistivity times λ is 12.6 × 10⁻¹⁶ Ω m² along [10−1], 13.9 at 24° from the normal to the bc plane and 18.0 along b, with a harmonic mean of 14.5.", "The mean plasma frequency is 2.44 eV for the majority spin and 2.06 eV for the minority spin, which add in squares. In these sums the two spins have 0.18 and 0.59 states per eV and atom, with root-mean-square velocities of 4.15 and 1.92 × 10⁵ m/s. With one relaxation time, the current's spin polarisation is 17%, in favour of the majority spin.", "The remaining notes are on the crystal's structure and ground state.", "The magnetic order is undecided, since the lowest states are too close to rank with confidence. DFT often gives a metal weak moments that the real one lacks, so this one's may not be real."]}, "run_times": {"this_property": ["r²SCAN single point with band energies, 17 runs (15 atoms, 432 k-points, spin-polarised): from 48 s to 2.6 min (both of those: bands at 285 k-points) on 16 vCPUs, summing to 26 min.", "BoltzTraP2, band interpolation and Boltzmann transport, 4 runs (15 atoms, 23 bands): from 6 s (117 irreducible k-points) to 29 s (2,282 irreducible k-points) on 4 vCPUs (Intel Xeon), summing to 52 s.", "Together these used 7.0 vCPU-hours."]}}